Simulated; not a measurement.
{"property": "nucleation of a metal on a surface: a small cluster, flat against heaped", "metal": "Ir", "atoms": 5, "substrate": "bare TiC(100)", "series": ["Ir clusters on bare TiC(100), by the number of atoms", "Clusters of 5 atoms on bare TiC(100), by the metal", "Clusters of 5 Ir atoms, by the substrate"], "slab": "The slab was cut from the bulk crystal, with 4 atomic layers. The lowest 2 are held at the bulk's places. Its cell has 104 atoms. ", "method": "Plane-wave PAW DFT, with a dipole correction, a 3×3 k-mesh and 0.15 eV of Gaussian smearing, from which the energies are extrapolated to none. r²SCAN+rVV10 (cutoff 570 eV) chose the structures. RPBE (420 eV) and PBEsol (420 eV) relaxed those again wherever they give a value, with no wider search. All are on r²SCAN+rVV10's lattice. In the DFT code each final energy had a search for lower electronic states with collinear spins, which doesn't try every magnetic order. There is no spin–orbit, zero-point or thermal term, and no vibrations were calculated. The free atom is in each method's lowest state, which needn't be the real atom's.", "search": "The learned potentials PET-MAD-S v1.6.0 and PET-OMat-S v1.0.0 (with D3) and a third one relaxed 490 random, grown and altered starts, and any that split or came within 4.3 Å of its periodic image was dropped. r²SCAN+rVV10 at 450 eV on a 2×2 k-mesh shifted off Γ began to relax 25 of their low structures, and went on with 5, of which 3 had the full settings. A potential also chose some of the relaxations' steps, but every structure here ends on DFT's own forces (at most 0.06 eV/Å, or 0.08 in the other relaxed methods).", "definitions": "A cluster is heaped if an atom sits on top of others, or stands over 1.2 Å above one and clearly further from the slab, so an upright one counts. Any other is called flat, and can be tilted, puckered or even three-dimensional. Either may be a saddle. One under which a bond of the slab has parted counts apart, as reacted. Reactions, alloying and defects weren't searched for. But for their difference, the energies are of the lower of flat and heaped, and a positive binding is a gain.", "known_errors": "This method missed our own marks against measurements. In r²SCAN+rVV10, dimers' binding on metals had a median error of 47% (0.09 eV; always guessing the measured median gives 34%), too strong in 6 of 14, with the right sign in 10 of 11 changes over 0.1 eV. Lone atoms' binding, nearly all on metals, had a median error of 26% (0.53 eV; always guessing the measured median gives 15%), too strong in 21 of 26, with the right sign in 48 of 62 changes over 0.1 eV. Whether the flat cluster of six is the lower gave the observed wetting in 50 of 59 pairs, and wrongly said 'wets' in 9 and 'does not wet' in 0, while guessing that metals alone are wetted gets 50. No nitride, silica or passivated face was among these. A search of twice the effort from another seed, on 25 random pairs of this sort, ended over 0.1 eV lower for 8 of 129 structures and as much higher for 1 (by at most 1.2 eV, or 11% of that one's binding against free atoms). It found 6 forms that the first hadn't, and missed 3. With a denser mesh (and a metal one layer thicker) or a wider sheet, the binding per atom of 12 clusters of four against free atoms moved by at most 0.09 eV (2%). Heaped less flat moved by at most 0.11 eV (10% of its mean size), but for one case whose new search missed the lowest heap, by 2.0 eV.", "doubts": ["Some of these results are doubtful; see the notes after them."], "energies_eV": {"heaped less flat, for the whole cluster (positive if flat is lower)": {"r²SCAN+rVV10": 0.33, "RPBE": 0.15, "PBEsol": 0.37}, "binding per atom, against lone adatoms": {"r²SCAN+rVV10": 1.03, "RPBE": 0.91, "PBEsol": 1.02}, "binding of the last atom, against a lone adatom": {"r²SCAN+rVV10": 1.37, "RPBE": 1.23, "PBEsol": 1.38}, "energy per atom over the bulk metal": {"r²SCAN+rVV10": 1.48, "RPBE": 1.24, "PBEsol": 1.4}, "binding per atom, against free atoms": {"r²SCAN+rVV10": 6.1, "RPBE": 5.29, "PBEsol": 6.97}, "binding against two clusters, of 3 and 2 atoms": {"r²SCAN+rVV10": 1.43, "PBEsol": 1.57}}, "agreement_on_the_sign": {"heaped less flat, for the whole cluster (positive if flat is lower)": "all 3 methods agree", "binding per atom, against lone adatoms": "all 3 methods agree"}, "reacted_over_the_lowest_intact_in_r²SCAN+rVV10_eV": -0.41, "structures_in_r²SCAN+rVV10": {"surface_cell_ang": [[11.02, 0.0], [0.0, 11.02]], "flat": {"shape": "planar", "raised_atoms": 0, "distances_between_neighbours_ang": [2.44, 2.47, 2.47, 2.49, 2.52], "each_atom's_nearest_in_the_slab_ang": ["C 1.93", "C 1.94", "C 1.92", "C 1.97", "C 1.93"], "heights_over_the_clean_slab's_highest_atom_but_H_ang": [1.89, 1.81, 1.84, 1.89, 1.86], "largest_move_of_a_slab_atom_but_H_ang": 0.12, "bader_charge_e": -1.0, "atoms'_Hirshfeld_moments_muB": [0.3, -0.1, 0.4, 0.0, 0.4], "moment_of_the_cell_muB": 1.3, "work_function_eV": 4.66, "binding_within_the_cluster_lifted_off_and_frozen_eV": 15.91, "binding_of_that_frozen_cluster_to_the_slab_eV": 14.57, "distance_to_its_periodic_image_ang": 5.3, "atoms_from_its_middle_ang": ["Ir -1.87 -1.10 0.03", "Ir 0.57 3.22 -0.05", "Ir 0.16 -2.54 -0.01", "Ir -0.41 0.95 0.03", "Ir 1.56 -0.54 0.00"], "nearest_slab_atoms_ang": ["C 0.23 -3.04 -1.87", "C 1.98 -0.44 -1.88", "C -2.35 -1.31 -1.83", "C 1.12 3.84 -1.80", "C -0.66 1.22 -1.90", "Ti -1.13 3.41 -1.91", "Ti 1.59 1.71 -1.93", "Ti -0.20 -0.88 -2.01", "Ti -2.83 0.88 -1.95", "Ti 2.45 -2.63 -1.95", "Ti -1.96 -3.50 -1.96", "Ti 4.09 -0.01 -1.94", "Ti 0.65 -5.11 -1.92", "Ti -4.48 -1.74 -1.94"]}, "heaped": {"shape": "three-dimensional", "raised_atoms": 1, "distances_between_neighbours_ang": [2.54, 2.54, 2.54, 2.54, 2.6, 2.61, 2.62, 2.63], "each_atom's_nearest_in_the_slab_ang": ["C 1.92", "C 1.93", "Ti 3.71", "C 1.93", "C 1.92"], "heights_over_the_clean_slab's_highest_atom_but_H_ang": [1.81, 1.82, 3.55, 1.81, 1.81], "largest_move_of_a_slab_atom_but_H_ang": 0.09, "bader_charge_e": -1.03, "atoms'_Hirshfeld_moments_muB": [0.4, 0.5, 0.9, 0.4, 0.4], "moment_of_the_cell_muB": 2.6, "work_function_eV": 4.67, "binding_within_the_cluster_lifted_off_and_frozen_eV": 16.77, "binding_of_that_frozen_cluster_to_the_slab_eV": 13.38, "distance_to_its_periodic_image_ang": 7.4, "atoms_from_its_middle_ang": ["Ir 0.37 -1.81 -0.35", "Ir 1.81 0.37 -0.34", "Ir -0.01 0.00 1.39", "Ir -0.36 1.81 -0.35", "Ir -1.82 -0.36 -0.35"], "nearest_slab_atoms_ang": ["C -2.17 -0.44 -2.24", "C 0.43 -2.16 -2.24", "C -0.44 2.16 -2.24", "C 2.16 0.43 -2.24", "Ti -0.01 0.00 -2.32", "Ti 2.61 -1.75 -2.23", "Ti 1.74 2.61 -2.23", "Ti -2.62 1.74 -2.23", "Ti -1.75 -2.62 -2.23", "Ti -4.28 -0.87 -2.24", "Ti 0.86 -4.28 -2.24", "Ti -0.87 4.27 -2.24", "Ti 4.27 0.86 -2.24"]}, "reacted": {"shape": "planar", "distances_between_neighbours_ang": [2.52, 2.63, 2.64, 2.66, 2.69, 2.7], "each_atom's_nearest_in_the_slab_ang": ["C 2.00, C 2.10", "C 2.07, C 2.09", "C 2.06, C 2.10", "C 1.95", "C 2.00, C 2.10"], "heights_over_the_clean_slab's_highest_atom_but_H_ang": [1.79, 1.8, 1.79, 1.86, 1.8], "slab_bonds_parted": {"C–Ti": 5}, "largest_move_of_a_slab_atom_but_H_ang": 2.62, "bader_charge_e": -0.47, "atoms'_Hirshfeld_moments_muB": [0.4, 0.2, 0.2, -0.1, 0.4], "moment_of_the_cell_muB": 1.8, "work_function_eV": 4.78, "distance_to_its_periodic_image_ang": 5.9, "atoms_from_its_middle_ang": ["Ir 0.90 2.30 -0.01", "Ir 1.35 -0.36 -0.01", "Ir -1.12 -0.85 -0.02", "Ir 0.58 -2.87 0.05", "Ir -1.71 1.77 -0.01"], "nearest_slab_atoms_ang": ["C 0.68 -3.38 -1.82", "C -0.16 0.82 0.82", "C -1.92 -1.65 -1.75", "C 2.40 -0.78 -1.74", "C -2.72 2.59 -1.66", "C 1.53 3.44 -1.67", "Ti -2.48 0.40 -1.90", "Ti 2.14 1.33 -1.90", "Ti 0.27 -1.34 -2.01", "Ti -0.63 3.16 -1.88", "Ti 2.85 -2.95 -1.86", "Ti -1.50 -3.81 -1.86", "Ti 1.12 -5.48 -1.87"]}}, "lone_adatom": {"binding_against_the_free_atom_eV": {"r²SCAN+rVV10": 5.07, "RPBE": 4.39, "PBEsol": 5.95}, "in_r²SCAN+rVV10": {"each_atom's_nearest_in_the_slab_ang": ["C 2.03, C 2.03"], "heights_over_the_clean_slab's_highest_atom_but_H_ang": [1.57], "largest_move_of_a_slab_atom_but_H_ang": 0.22, "bader_charge_e": -0.14, "atoms'_Hirshfeld_moments_muB": [0.0], "moment_of_the_cell_muB": 0.0, "work_function_eV": 4.25}}, "free_atom's_unpaired_electrons": {"r²SCAN+rVV10": 3.0, "RPBE": 3.0, "PBEsol": 3.0}, "bulk_metal_cohesive_energy_eV": {"r²SCAN+rVV10": 7.58, "RPBE": 6.53, "PBEsol": 8.38}, "clean_slab_in_r²SCAN+rVV10": {"work_function_eV": 4.5}, "other_runs": "Those of the lone adatom, the clean slab and the other references are in this pair's record of two atoms, and each smaller cluster's in its own.", "notes_on_the_results": {"doubts": ["With 5 Ir a learned potential gave a lower structure that came too near its periodic image, such as an endless chain, so a larger cell may hold a lower and longer shape.", "With 5 Ir a reacted structure lies lower in r²SCAN+rVV10, so the intact ones that the energies use are only metastable."]}, "run_times": ["relaxations with a learned potential, and not DFT, 5 runs (109 atoms): 1 to 27 s each on one shared H100.", "search for a cluster's structures on the learned potential PET-MAD-S v1.6.0 (109 atoms): 910 s on 8 vCPUs (AMD EPYC).", "search for a cluster's structures on the learned potential PET-OMat-S v1.0.0 (109 atoms): 797 s on 8 vCPUs (AMD EPYC).", "r²SCAN+rVV10 points of a first look at a cluster, in the DFT code, 12 runs (109 atoms): 122 to 413 s each on 16 vCPUs (AMD EPYC, Intel Xeon).", "r²SCAN+rVV10 points of a first look at a cluster (first steps chosen on PET-MAD-S v1.6.0, corrected to them), in the DFT code, 7 runs (109 atoms): 109 to 485 s each on 16 vCPUs (AMD EPYC, Intel Xeon).", "r²SCAN+rVV10 points of a first look at a cluster (first steps chosen on PET-OMat-S v1.0.0, corrected to them), in the DFT code, 6 runs (109 atoms): 147 to 246 s each on 16 vCPUs (AMD EPYC, Intel Xeon).", "r²SCAN+rVV10 points that relax a cluster (first steps chosen on PET-MAD-S v1.6.0, corrected to them), in the DFT code (109 atoms): 294 s on 16 vCPUs (AMD EPYC).", "r²SCAN+rVV10 points that relax a cluster, with the search for lower states (first steps chosen on PET-OMat-S v1.0.0, corrected to them), in the DFT code, 2 runs (109 atoms): 637 to 647 s each on 32 vCPUs (AMD EPYC).", "r²SCAN+rVV10 points that relax a cluster, with the search for lower states (first steps chosen on PET-MAD-S v1.6.0, corrected to them), in the DFT code (109 atoms): 1,188 s on 32 vCPUs (Intel Xeon).", "RPBE points that relax a cluster, with the search for lower states (first steps chosen on PET-OMat-S v1.0.0, corrected to them), in the DFT code (109 atoms): 326 s on 32 vCPUs (AMD EPYC).", "PBEsol points that relax a cluster, with the search for lower states (first steps chosen on PET-OMat-S v1.0.0, corrected to them), in the DFT code (109 atoms): 223 s on 32 vCPUs (AMD EPYC).", "r²SCAN+rVV10 single points of a cluster lifted off its slab, with the search for lower states, in the DFT code, 2 runs (5 atoms): 688 to 1,315 s each on 8 vCPUs (AMD EPYC, Intel Xeon).", "RPBE points that relax a cluster, with the search for lower states (first steps chosen on PET-MAD-S v1.6.0, corrected to them), in the DFT code (109 atoms): 309 s on 32 vCPUs (Intel Xeon).", "PBEsol points that relax a cluster, with the search for lower states (first steps chosen on PET-MAD-S v1.6.0, corrected to them), in the DFT code (109 atoms): 204 s on 32 vCPUs (AMD EPYC)."]}